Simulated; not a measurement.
{"property": "segregation of a dopant, solute or vacancy to a planar fault", "host": "RuAl", "host_structure": "B2", "fault": "antiphase boundary on (1 1 2), with a shift of 1/2[1 1 -1]", "guest": "Cr on a site of Al", "series": ["Guests on sites of Al at the antiphase boundary on (1 1 2), with a shift of 1/2[1 1 -1] in B2 RuAl"], "definition": "A segregation energy is that of the cell with the guest at a site, less that with it at the reference, 11.6 Å from the fault's middle. A negative one means that the fault binds the guest. As the clean fault relaxed, its two sides moved 0.5 Å sideways from the ideal structure's.", "method": "r²SCAN, with plane waves and PAW, in a fixed periodic cell of 160 sites, in which the faults lie 24 Å apart and the guest 8.4 Å from its images. The learned potential PET-MAD, which knows no charge, relaxed 15 starts, with the guest or its neighbours pushed off each site. r²SCAN relaxed every atom, from each ideal site, keeping each start's symmetry. The plane waves faded out smoothly about a cutoff of 480 eV, with Gaussian smearing of 0.2 eV, and energies are taken to zero width. It was relaxed on 3×3×1 k-points, and its energy is on 9×7×2. The DFT code's search for lower electronic states ran on each final structure, on the coarser mesh, and included magnetic ones. PBEsol and RPBE repeated the main sites as single points on r²SCAN's structures, at 390 and 390 eV. The structures were scaled by 0.998 for PBEsol and 1.013 for RPBE, which brings the pure host to that functional's own volume. There is no spin–orbit coupling, and no vibration or temperature. Neighbours are listed out to 3.15 Å, or to 1.22 times the nearest one's distance if that is more. The ideal sites, and any forms of the potential's, were relaxed both from a moment of 3.5 μB on the guest and from none.", "known_errors": "These segregation energies haven't been checked against measurements. Wider or longer cells, or denser k-meshes, moved the energies of ten substitutional solutes in nonmagnetic elemental metals by 0.005 eV (5%) on average, and at most by 0.02. Larger cells weren't tried in compounds. A search with three times the starts and no symmetry changed one of 13 cases drawn at random, none of them an interstitial, by over 0.01 eV. That was Ni in TiN, by 0.06, which can leave its site in several directions. A metal's expansion is an estimate, corrected by the finer mesh's stress and a guessed stiffness, and can differ by 0.05 Å from its relaxed structure's.", "doubts": ["Some of these results are doubtful; see the notes after them."], "segregation_energy_on_the_site_nearest_the_fault's_middle_eV": {"r2SCAN": -0.343, "RPBE": -0.232}, "sites": [{"height_ang": -0.69, "segregation_energy_eV": {"r2SCAN": -0.343, "RPBE": -0.232}, "r2SCAN": {"without_the_guest": {"neighbours_ang": "1 Ru at 2.486, 2 Ru at 2.511, 1 Ru at 2.580, 1 Ru at 2.591, 2 Al at 2.611, 1 Ru at 2.814, 3 Al at 2.938, 1 Al at 2.968", "bader_charge_e": 1.97}, "neighbours_ang": "2 Ru at 2.506, 2 Ru at 2.533, 1 Ru at 2.563, 2 Al at 2.594, 1 Al at 2.828, 1 Ru at 2.904, 1 Al at 2.991, 2 Al at 3.009, 2 Ru at 3.142", "move_off_the_site_ang": 0.15, "bader_charge_e": 0.59, "moment_muB": 2.09, "segregation_on_the_coarser_mesh_eV": -0.364}}, {"height_ang": -1.89, "segregation_energy_eV": {"r2SCAN": 0.123, "PBEsol": 0.219, "RPBE": 0.198}, "r2SCAN": {"without_the_guest": {"neighbours_ang": "2 Ru at 2.516, 1 Ru at 2.557, 1 Ru at 2.589, 1 Ru at 2.594, 2 Ru at 2.650, 1 Al at 2.876, 1 Ru at 2.903, 2 Al at 2.937, 1 Al at 2.968, 2 Al at 3.023", "bader_charge_e": 2.05}, "neighbours_ang": "2 Ru at 2.534, 1 Ru at 2.554, 1 Ru at 2.563, 1 Ru at 2.587, 2 Ru at 2.630, 1 Ru at 2.872, 1 Al at 2.882, 2 Al at 2.894, 1 Al at 2.920, 2 Al at 3.050", "move_off_the_site_ang": 0.06, "bader_charge_e": 0.84, "moment_muB": 2.21, "segregation_on_the_coarser_mesh_eV": 0.086}}, {"height_ang": -3.09, "segregation_energy_eV": {"r2SCAN": 0.164}, "r2SCAN": {"without_the_guest": {"neighbours_ang": "1 Ru at 2.551, 2 Ru at 2.568, 1 Ru at 2.580, 1 Ru at 2.589, 1 Ru at 2.643, 2 Ru at 2.648, 1 Al at 2.940, 1 Al at 2.945, 2 Al at 2.952, 2 Al at 3.023", "bader_charge_e": 2.1}, "neighbours_ang": "1 Ru at 2.527, 2 Ru at 2.554, 1 Ru at 2.579, 1 Ru at 2.594, 3 Ru at 2.670, 1 Al at 2.912, 2 Al at 2.931, 1 Al at 2.948, 2 Al at 3.019", "move_off_the_site_ang": 0.03, "bader_charge_e": 0.91, "moment_muB": 2.25, "segregation_on_the_coarser_mesh_eV": 0.116}}, {"height_ang": -10.35, "segregation_energy_eV": {"r2SCAN": -0.009}, "r2SCAN": {"without_the_guest": {"neighbours_ang": "8 Ru at 2.583, 3 Al at 2.982, 3 Al at 2.985", "bader_charge_e": 2.12}, "neighbours_ang": "7 Ru at 2.544, 1 Ru at 2.549, 2 Al at 2.994, 4 Al at 2.999", "move_off_the_site_ang": 0.0, "bader_charge_e": 0.88, "segregation_on_the_coarser_mesh_eV": -0.022}}, {"height_ang": -11.57, "role": "the reference", "stands_at_eV": 0.0, "r2SCAN": {"without_the_guest": {"neighbours_ang": "8 Ru at 2.583, 5 Al at 2.982, 1 Al at 2.985", "bader_charge_e": 2.12}, "neighbours_ang": "7 Ru at 2.545, 1 Ru at 2.548, 2 Al at 2.992, 4 Al at 2.999", "move_off_the_site_ang": 0.0, "bader_charge_e": 0.88}}], "relaxation_volume_at_the_reference_from_the_cell's_pressure_r2SCAN_ang3": -1.4, "clean_fault_r2SCAN": {"energy_mJ_per_m2": 942, "expansion_along_the_normal_ang": 0.1, "volume_for_each_site_ang3": 13.33}, "perfect_crystal_r2SCAN": {"space_group": "Pm-3m (221)", "unstrained_cell_to_which_the_indices_refer": {"a_ang": 2.983, "b_ang": 2.983, "c_ang": 2.983, "alpha": 90.0, "beta": 90.0, "gamma": 90.0}, "bulk_modulus_at_fixed_shape_and_sites_GPa": 220}, "structures_r2SCAN": {"about": "The atoms are those nearest the guest, in Å from it, with z along the fault's normal.", "cell_ang": [[8.438, 0.0, 0.0], [0.0, 10.334, 0.0], [0.0, -1.344, 24.459]], "at_a_height_of_-0.69_ang": ["Cr 0.000 0.000 0.000", "Ru 2.079 -0.852 -1.110", "Ru -2.079 -0.852 -1.110", "Ru 0.000 -2.532 -0.020", "Ru 0.000 0.916 -2.363", "Ru 0.000 2.563 0.046", "Al 2.084 0.620 1.415", "Al -2.084 0.620 1.415", "Al 0.000 -1.074 2.616", "Ru 0.000 1.515 2.477", "Al 0.000 -1.647 -2.496", "Al 2.111 1.729 -1.268", "Al -2.111 1.729 -1.268", "Ru 2.097 -1.954 1.285", "Ru -2.097 -1.954 1.285", "Ru 2.108 3.168 1.319", "Ru -2.108 3.168 1.319", "Al 2.112 0.088 -3.651", "Al -2.112 0.088 -3.651", "Al 4.219 0.054 -0.065", "Al 2.118 -3.438 -1.297", "Al -2.118 -3.438 -1.297", "Al 0.000 3.524 -2.469", "Ru 2.111 -0.286 3.748", "Ru -2.111 -0.286 3.748", "Ru 0.000 -3.654 2.406"], "at_the_reference": ["Cr 0.000 0.000 0.000", "Ru 0.000 2.542 0.000", "Ru 0.000 -2.544 0.001", "Ru -2.079 0.849 1.199", "Ru 0.000 -0.850 2.400", "Ru -2.079 -0.848 -1.201", "Ru 2.079 0.849 1.199", "Ru 2.079 -0.848 -1.201", "Ru 0.000 0.850 -2.402", "Al 0.000 1.728 2.443", "Al 0.000 -1.729 -2.443", "Al -2.123 -1.730 1.220", "Al 2.123 -1.730 1.220", "Al -2.123 1.731 -1.223", "Al 2.123 1.731 -1.223", "Al -2.110 0.002 3.649", "Al 2.110 0.002 3.649", "Al 0.000 3.445 -2.432", "Al 0.000 -3.445 2.433", "Al -2.109 3.445 1.214", "Al -2.109 -3.444 -1.218", "Al 2.109 3.445 1.214", "Al 2.109 -3.444 -1.218", "Al -2.110 0.002 -3.653", "Al 4.219 -0.002 -0.001", "Al 2.110 0.002 -3.653"]}, "notes_on_the_results": {"doubts": ["The guest's moment differs by over 1 μB between sites, so their energies are of unlike magnetic states.", "In PBEsol the largest moments at the main sites are 0, 0 and 0.89 μB, unlike r²SCAN's, so its energies are of another magnetic state.", "In RPBE the largest moments at the main sites are 0, 1.23 and 1.54 μB, unlike r²SCAN's, so its energies are of another magnetic state.", "r²SCAN gave the host's atoms moments of up to 0.22 μB, though it isn't a magnet. It tends to overstate metals' magnetism.", "Every method takes the structures that r²SCAN prefers. At one or more sites, PBEsol prefers another form or spin, so from its own lowest structures its energies would differ."]}, "run_times": ["r²SCAN relaxation of the perfect crystal, in the DFT code (2 atoms): 15 s on 8 vCPUs (AMD EPYC).", "a search of a boundary's structures on the learned potential PET-MAD (40 atoms): 31 s on 16 vCPUs (Intel Xeon).", "r²SCAN relaxation of a fault, with single points of it and of the perfect crystal, in the DFT code (40 atoms): 887 s on 16 vCPUs (AMD EPYC).", "a search of a guest's sites and forms on the learned potential PET-MAD (160 atoms): 71 s on 16 vCPUs (Intel Xeon).", "r²SCAN runs of the wide cell without a guest, in the DFT code, 2 runs (160 atoms): 278 to 348 s each on 16 vCPUs (AMD EPYC, AMD EPYC 9755).", "r²SCAN relaxation and single point of a guest at one site, in the DFT code (160 atoms): 2,854 s on 32 vCPUs (AMD EPYC 9755).", "r²SCAN relaxation and single point of a guest at one site, in the DFT code, 6 runs (160 atoms): 62 to 151 s each on one H100.", "r²SCAN relaxation and single point of a guest at one site, in the DFT code, 3 runs (160 atoms): 2,271 to 2,541 s each on 16 vCPUs (AMD EPYC 9755).", "PBEsol search for the perfect crystal's volume, in the DFT code (2 atoms): 6 s on 8 vCPUs (AMD EPYC).", "PBEsol single points on r²SCAN's structures, in the DFT code (160 atoms): 956 s on 16 vCPUs (AMD EPYC 9755).", "PBEsol single points on r²SCAN's structures, in the DFT code, 2 runs (160 atoms): 36 to 44 s each on one H100.", "RPBE search for the perfect crystal's volume, in the DFT code (2 atoms): 9 s on 8 vCPUs (AMD EPYC).", "RPBE single points on r²SCAN's structures, in the DFT code (160 atoms): 912 s on 16 vCPUs (AMD EPYC 9755).", "RPBE single points on r²SCAN's structures, in the DFT code, 2 runs (160 atoms): 35 to 36 s each on one H100."]}